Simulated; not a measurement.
{"reaction": "Pt(acac)2 + HCl → PtH(acac)2Cl", "what": "Oxidative addition in the gas: the metal inserts into the Cl–H bond of HCl.", "abbreviations": {"acac": "acetylacetonate, C5H7O2"}, "about": "One reaction of two uncharged molecules in the gas. The first is a precursor for atomic layer or chemical vapour deposition, a fragment of one or the product of its earlier exchanges, and the other a co-reactant, etchant, by-product or radical that it may meet. Such reactions run where doses overlap, and are only analogues of those on a surface. The reaction was listed by rule, so the same pair may react faster in another way, and its molecules may never have been made. Each is taken as a monomer, though some, such as BH3 and many of Al's, dimerise. Formulas show which atoms are joined, and no multiple bonds.", "method": {"program": "PySCF 2.15.1, in Gaussian basis sets with density fitting. Elements beyond Kr have scalar-relativistic core potentials, and lighter ones no relativity.", "search": "The learned potential OrbMol-v2 searched each molecule's shapes, conformers and spins. It sought the path from random guesses with the bonds half made, and by drawing the free molecules together, and followed each saddle down on both sides. Isomers of one complex are taken to interconvert freely.", "structures": "The lowest few forms of each molecule and the lowest path's saddles were relaxed in ωB97X-D3(BJ), in def2-TZVP with def2-SVP on C and H. So were that path's intermediates, and the reactants' complex and the deepest one where the potential binds them by over 34 kJ/mol, in one whole spin. That functional also gave the harmonic vibrations (by finite differences), the dipoles, the Mayer bond orders and the Hirshfeld charges, whose free atoms are spherical, spin-restricted Hartree–Fock ones.", "energies": "Single points on those structures in def2-TZVPD, with no counterpoise correction. ωB97M-V is the main method, and each molecule has the spin that is lowest in it. Open shells are unrestricted, and so is a singlet saddle, pair's complex or molecule with a partly filled d shell, where ωB97X-D3(BJ) finds that lower. Those states were tested for stability only in that functional, from which the others start. The d⁰ molecules of Cr, Ru and Os were tested too, unless a doubt says otherwise, but are taken as open shells only where all four functionals prefer that by 8 kJ/mol or more, since exact exchange favours it. Other singlet molecules are restricted and untested. r²SCAN has no exact exchange, and usually puts barriers too low. Spin–orbit coupling is left out, but for the levels of free O, OH and halogen atoms, which are from separate first-order PBE0 runs in our DFT code.", "thermal_terms": "Ideal gases at 1 bar, of rigid rotors with unscaled harmonic vibrations, each in one conformer. The entropy of modes under about 100 cm⁻¹ is damped by Grimme's formula. All the methods share these terms.", "rates": "Transition-state theory from the free reactants over each saddle, with Eckart's tunnelling. That is in series with their meeting, as hard spheres 5 Å across, and with the products' parting, by detailed balance with such a meeting (or for a single product, with its falling apart at kT/h). They're forward rates, in the limit of high pressure, with any complex in a steady state. An error of 10 kJ/mol changes one eightfold at 300 °C. The shared entropies' error can be tenfold too, and isn't in the spread."}, "known_errors": ["Against measurements on small molecules, ωB97M-V missed three of our five marks. Its reaction enthalpies are off by 7 kJ/mol on average (8%) in 27 cases with no transition metal, which passed, and by 20 (24%) in 14 with one, which missed. Its 16 rates of abstraction are off threefold on average, which passed. Its 12 other rates are off twentyfold, and their changes between like cases by 106%, which missed. The worst are its only two of transition metals: Ti(NMe2)4 with NH3 is ten million times too slow, for no known reason, and Fe(CO)4 with H2, which changes spin, 20,000 times too fast. Its 20 activation energies are off by 7 kJ/mol (42%), which missed. In that order CCSD(T), which lacks that Ti case, is off by 6%, 16%, elevenfold, eightfold and 21%. Four more cases have no calculated rate. Nearly all the rates are of silanes and germanes, and none is of Mo, W, Ru, Rh or Ir, nor of an exchange between centres, a silylation, an addition to an oxo or a transfer of O.", "In 47 random cases with a rate, most of them small, a separate search from other random starts gave one over ten times higher in 1 (2%), by 300,000 times, and over ten times lower in 2.", "DFT refines only the potential's lowest saddle for a stage, unless that fails. "], "molecules": {"Pt(acac)2": {"spin": "singlet", "charges_e": ["Pt +0.34"], "dipole_D": 0.0, "symmetry_number": 4}, "HCl": {"spin": "singlet", "reacting_bonds": ["Cl–H 1.28 Å, order 0.99"], "charges_e": ["Cl -0.13"], "dipole_D": 1.26, "symmetry_number": 1}, "PtH(acac)2Cl": {"spin": "singlet", "reacting_bonds": ["Pt–Cl 2.27 Å, order 0.88", "Pt–H 1.53 Å, order 0.91"], "charges_e": ["Pt +0.58"], "dipole_D": 5.66, "symmetry_number": 1}}, "the_parted_bond_in_the_product": "Cl–H 2.70 Å, order 0.00", "reaction_enthalpy_at_298_K_kJ_mol": {"ωB97M-V": 23.2, "PW6B95-D3(BJ)": 26.5, "PBE0-D3(BJ)": 13.7, "r²SCAN-D4": -10.2, "range": "36.7 kJ/mol, 199% of their mean size", "signs": "differ"}, "of_which_zero_point_kJ_mol": 10.8, "reaction_entropy_at_298_K_J_mol_K": -133.9, "ωB97M-V_reaction_free_energy_at_1_bar_kJ_mol": {"100 °C": 73.6, "200 °C": 87.6, "300 °C": 101.6, "400 °C": 115.6}, "paths": [{"whole_spin": "singlet", "tries": 284, "path": "The lowest found. A lower one may exist.", "another_search": "Those tries were in two searches, of which the other found no path.", "stages": [{"saddle_between": "the reactants' complex and the product, by descents in DFT", "imaginary_mode_cm-1": "68i", "enthalpy_over_the_free_reactants_at_298_K_kJ_mol": {"ωB97M-V": 281.8, "PBE0-D3(BJ)": 265.9, "r²SCAN-D4": 238.6, "range": "43.2 kJ/mol, 16% of their mean size", "signs": "agree"}, "of_which_zero_point_kJ_mol": 4.3, "entropy_at_298_K_J_mol_K": -136.8, "parting": ["Cl–H 4.74 Å, order 0.00"], "forming": ["Pt–Cl 4.43 Å, order 0.07", "Pt–H 1.50 Å, order 0.95"], "charge_on_the_first_reactants_atoms_e": 0.72, "structure_Å": "Pt 0.00 0.00 0.00; C 2.13 0.33 3.65; H 2.81 -0.34 4.19; H 2.64 1.28 3.44; H 1.26 0.56 4.29; C 1.65 -0.27 2.36; O 0.85 0.52 1.71; C 2.07 -1.54 1.97; H 2.75 -2.06 2.64; C 1.72 -2.19 0.77; C 2.25 -3.54 0.39; H 3.34 -3.58 0.54; H 1.79 -4.29 1.06; H 1.95 -3.75 -0.65; O 0.93 -1.71 -0.10; C -2.37 3.43 -0.76; H -2.88 3.44 0.22; H -3.09 3.69 -1.55; H -1.58 4.19 -0.73; C -1.75 2.08 -0.98; O -0.91 1.76 -0.05; C -2.09 1.32 -2.10; H -2.82 1.75 -2.79; C -1.52 0.07 -2.45; C -1.85 -0.63 -3.73; H -1.32 -1.60 -3.74; H -1.53 0.00 -4.58; H -2.94 -0.77 -3.81; O -0.68 -0.55 -1.74; Cl 0.45 -3.38 -2.82; H -1.16 -0.64 0.70"}], "lowest_complexes_found": [{"what": "the reactants' complex", "enthalpy_over_the_free_reactants_at_298_K_kJ_mol": {"ωB97M-V": -28.9, "PBE0-D3(BJ)": -31.1, "r²SCAN-D4": -30.2, "range": "2.2 kJ/mol, 7% of their mean size", "signs": "agree"}, "entropy_at_298_K_J_mol_K": -110.4, "parting": ["Cl–H 1.30 Å, order 0.93"], "forming": ["Pt–Cl 4.53 Å, order 0.00", "Pt–H 3.27 Å, order 0.00"], "charge_on_the_first_reactants_atoms_e": 0.07}]}], "rates": {"°C": [100, 200, 300, 400], "log10_rate_constant_cm3_per_molecule_and_s": {"ωB97M-V": [-53.1, -44.6, -39.0, -35.1], "PBE0-D3(BJ)": [-50.8, -42.8, -37.6, -33.9], "r²SCAN-D4": [-47.0, -39.8, -35.1, -31.8], "range": [6.1, 4.8, 3.9, 3.3]}, "ωB97M-V_log10_chance_per_collision": [-43.6, -35.2, -29.7, -25.9], "ωB97M-V_limited_at_300_°C_by": "a saddle", "ωB97M-V_tunnelling_factor_at_the_highest_saddle": [1.0, 1.0, 1.0, 1.0]}, "doubts": ["A single product has to lose its energy in collisions, so at a reactor's low pressure the rate can be far lower, or the product may fall apart in another way.", "Some of these results are doubtful; see the notes after them."], "notes_on_the_results": {"doubts": ["In ωB97X-D3(BJ) PtH(acac)2Cl has a singlet form at least 26 kJ/mol lower, in which a new O–H bond has formed, so it may not last.", "The singlet saddle didn't converge in PW6B95-D3(BJ).", "A complex didn't converge in PW6B95-D3(BJ).", "Only one of the two searches found the lowest saddle, and it found no other near it. So this pair's saddles are easily missed, and a far lower one may exist."]}, "run_times": ["search over shapes, conformers and spins, with the learned potential OrbMol-v2, 2 runs (29 to 31 atoms): 145 to 180 s each on 16 vCPUs (AMD EPYC, Intel Xeon).", "ωB97X-D3(BJ) relaxations and vibrations, and single points in four functionals, in PySCF, 2 runs (29 to 31 atoms): 3,255 to 6,160 s each on 16 vCPUs (AMD EPYC, Intel Xeon).", "search over shapes, conformers and spins, with the learned potential OrbMol-v2 (2 atoms): 10 s on 4 vCPUs (AMD EPYC).", "ωB97X-D3(BJ) relaxations and vibrations, and single points in four functionals, in PySCF (2 atoms): 8 s on 4 vCPUs (AMD EPYC).", "search for a reaction's path, with the learned potential OrbMol-v2, 2 runs (31 atoms): 1,737 to 2,721 s each on 16 vCPUs (AMD EPYC).", "ωB97X-D3(BJ) relaxation of a complex, its vibrations, and single points in four functionals, in PySCF, 2 runs (31 atoms): 7,310 to 18,920 s each on 16 vCPUs (AMD EPYC).", "ωB97X-D3(BJ) saddle search and vibrations, and single points in four functionals, in PySCF (31 atoms): 17,801 s on 16 vCPUs (AMD EPYC)."]}